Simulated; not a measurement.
{"formula": "CoPtSi4", "space_group": "P4/mmm", "property": "plasma frequency and Fermi velocity", "method": {"name": "r²SCAN", "program": "The DFT code and BoltzTraP2 26.3.1", "known_error": "In our tests on 28 metals, its plasma frequencies missed the measured ones by 13% in the median and were mostly too high, most of all in the magnets Fe and FeSn, at 1.7 and 2.6 times the measured."}, "notes": ["BoltzTraP2 interpolated the bands from 224 irreducible k-points. The sums over the Fermi surface are at 300 K, without spin–orbit coupling. The plasma frequency is Drude's, unscreened. All electrons are taken to have one mean free path λ, which isn't calculated. Correlations that make electrons heavier are left out."], "structure": {"cell": {"a": 3.819, "c": 5.794}, "sites": [["Co", "1a", 0, 0, 0], ["Pt", "1d", 0.5, 0.5, 0.5], ["Si", "4i", 0, 0.5, 0.2257]], "relaxed_in": "r²SCAN", "starting_structure": "a guess, made by putting other elements into another crystal's structure, and relaxing or resizing it with learned potentials"}, "values": {"plasma_frequency_eV": 5.06, "rms_fermi_velocity_1e5_m_per_s": 8.25, "resistivity_times_mean_free_path_1e-16_ohm_m2": 16.7, "lowest_plasma_frequency_eV": 4.47, "highest_plasma_frequency_eV": 5.33, "resistivity_times_mean_free_path_along_best_axis_1e-16_ohm_m2": 15.7, "resistivity_times_mean_free_path_along_worst_axis_1e-16_ohm_m2": 19.4}, "ground_state": {"method": "r²SCAN", "program": "dft", "energy_above_hull_meV_per_atom": 0, "magnetic_order": "none"}, "notes_on_the_results": {"notes": ["The plasma frequency is 5.33 eV in the ab plane and 4.47 along c, with a root mean square of 5.06. On their own k-mesh, these sums have 0.20 states per eV and atom at the Fermi level.", "The resistivity times λ is 15.7 × 10⁻¹⁶ Ω m² in the ab plane and 19.4 along c, with a harmonic mean of 16.7."]}, "run_times": {"this_property": ["r²SCAN single point with band energies, 3 runs (6 atoms, 500 k-points): from 6 s (bands at 100 k-points) to 8 s (bands at 320 k-points) on 4 vCPUs (AMD EPYC), summing to 21 s.", "BoltzTraP2, band interpolation and Boltzmann transport, 2 runs (6 atoms, 4 bands): 7 s (100 irreducible k-points) and 8 s (224 irreducible k-points) on 4 vCPUs (Intel Xeon).", "Together these used 2.4 vCPU-minutes."]}}